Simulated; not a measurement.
{"material": "P6₃/mcm Hf₅Al₃N(10-10) on P2₁/c Ca₃WO₆(010)", "family": "metals on semiconductors and insulators", "design": {"substrate": "Ca3WO6", "film": "Hf5Al3N", "fit": 1}, "method": "One abrupt interface between two stoichiometric slabs in vacuum, at 0 K, with the film strained to the substrate. Indices are on the axes of each space group's standard setting. Each crystal was relaxed beforehand in r²SCAN+rVV10 in VASP. The learned potential PET-MAD ranked its faces and endings, and with D3 chose the arrangement, and but for magnetic metals and some other magnets set the film's thinning and inner displacements and each slab's far face, which DFT holds as they are. r²SCAN+rVV10 in our DFT code (PAW, 480 eV, dipole correction) relaxed up to 6 Å on each side of the interface, and the same atoms of each slab alone, for up to three pairs of endings. The values are those of the pair with the highest work of separation less the cost of its two cuts, which is the potential's less what the bare slabs gain in DFT. Band edges are those of the unstrained bulk crystals in HSE06, plus any spin–orbit shift from r²SCAN in VASP, lined up by the atoms' potentials in each slab's middle, and followed to the interface along any field there.", "check_against_measurements": {"summary": "The barriers were compared with published measurements on 249 pairs, whatever face was measured and with a pair's two barriers related by its measured gap, and were 0.45 eV off for electrons and 0.53 for holes (root mean square), with the largest misses on wide gaps. Their differences between two substrates under one metal beat predicting none, though for electrons only narrowly without the gaps of over 5 eV, but those between two metals on one substrate didn't: they were 0.44 eV off against 0.38, though 70% of those measured at 0.2 eV or more had the right sign. The works were compared with those of 62 pairs, mostly from liquid drops on ceramics or glass and then raised by 28% (the median by which the solid metals' calculated surface energies exceed their liquids' measured surface tensions), and were 0.76 J/m² too high on average, most of all on nitrides, SiC and diamond, and their differences were worse than predicting none (1.04 against 0.54 J/m²). The dipole is unchecked. Where two metals' barriers were calculated to differ by 0.65 eV or more, the measured difference was typically a third of that, so a ranking of metals is the calculation's, and may not hold in real contacts. The 25 electron barriers that were calculated at 0.6 eV or less, with 1.5 eV or more for holes, were 0.5 eV too low on average. About a fifth of the library was added after this comparison: most of its magnets, ordered alloys and semimetals, every crystal of over 24 atoms, and those with Pr, Nd or a noble gas. Eleven electron barriers with those metals, seven of them Cr's, were then 0.77 eV off, or 0.43 without Cr on BN, which was 2.2 eV too low. Three more were stopped unfinished.", "properties": {"electron barrier": {"bar": "missed, with an error in a change of substrate of 0.63 eV, against a bar of 0.40 and 1.31 for predicting no change", "least_change_taken_as_resolved": "0.65 eV"}, "hole barrier": {"bar": "missed, with an error in a change of substrate of 0.80 eV, against a bar of 0.40 and 1.71 for predicting no change", "least_change_taken_as_resolved": "0.8 eV"}}, "failed": {"a barrier's change between two metals on one substrate": "an error of 0.44 eV, against a bar of 0.40 and 0.38 for predicting no change", "work of separation": "an error in a change of 1.04 J/m², against a bar of 0.45 and 0.54 for predicting no change"}}, "known_limit": "Against measurements of liquid metals on crystals with a gap, this method's works of separation did worse than predicting no change. They are those of ideal, clean faces, and can be many times the measured ones, above all on diamond, SiC and nitrides.", "warnings": ["Nothing tests how far the two crystals would react in time, or whether this interface could be grown. Other faces, endings or oxygen contents can give very different values."], "caution": "Some of these results are doubtful; see the notes after them.", "substrate": {"formula": "Ca3WO6", "space_group": "P2_1/c", "lattice_lengths_A": [5.518, 5.811, 9.664], "face": "(010)", "cells_in_the_ending": 1, "outer_planes_before_relaxing": "O₂, CaO at 1.0 Å, CaW at 1.3 Å, CaO at 1.6 Å", "on_the_relaxed_bare_face": "each element's outermost atom lies at a depth of 0.0 Å for O, 0.7 Å for Ca and 1.2 Å for W", "hse06_gap_eV": 4.62, "r2scan_rvv10_gap_without_spin_orbit_coupling_eV": 3.63, "spin_orbit_coupling_included": true, "bare_ionisation_energy_eV": 7.36, "bare_electron_affinity_eV": 2.74}, "film": {"formula": "Hf5Al3N", "space_group": "P6_3/mcm", "lattice_lengths_A": [8.031, 8.031, 5.629], "face": "(10-10)", "cells_in_the_ending": 1, "outer_planes_before_relaxing": "Al₂, Hf₂ at 0.5 Å, Hf₂ at 1.2 Å, Hf₂Al₂N₂ at 2.8 Å", "on_the_relaxed_bare_face": "each element's outermost atom lies at a depth of 0.0 Å for Al, 0.6 Å for Hf and 2.9 Å for N", "note": "The lattice lengths are the unstrained crystal's, and the bare levels the strained film's.", "bare_work_function_eV": 4.68}, "fit": "1 cell of Hf₅Al₃N(10-10) on 1 of Ca₃WO₆(010), with [0001] along [100], in 44.0 Å² and 106 atoms; the film is strained by −0.7% and −2.0% in the plane and +1.1% along its normal", "values": {"electron_barrier_eV": 0.45, "hole_barrier_eV": 4.17, "work_of_separation_J_per_m2": 2.14, "shortest_distance_across_A": 2.05, "interface_dipole_eV": 1.49}, "standard_errors": {}, "definitions": {"electron_barrier_eV": "The substrate's conduction edge less the Fermi level.", "hole_barrier_eV": "The Fermi level less the substrate's valence edge.", "work_of_separation_J_per_m2": "The energy to part the interface into two relaxed slabs, with the film still strained.", "shortest_distance_across_A": "The shortest distance between an atom of the substrate and one of the film.", "interface_dipole_eV": "How far joining raises the film's levels against the substrate's, from where a common vacuum level puts them."}, "search": ["the learned potential PET-MAD, with D3's dispersion, relaxed 32 placings of 2 pairs of endings, and has a work of separation of 2.46 J/m² for this one", "Ca₃WO₆ ends, before relaxing and in one cell of its face, in O₂, CaO at 1.0 Å, CaW at 1.3 Å, CaO at 1.6 Å", "Hf₅Al₃N ends, before relaxing and in one cell of its face, in Al₂, Hf₂ at 0.5 Å, Hf₂ at 1.2 Å, Hf₂Al₂N₂ at 2.8 Å"], "other_endings": ["in the same DFT with Ca₃WO₆ ending in O, O at 0.6 Å, CaO at 1.3 Å, CaW at 1.6 Å (the cut goes through a plane of O₂, and leaves it partly filled, with O), which ranks 0.21 J/m² behind: electron barrier 0.26 eV, hole barrier 4.36 eV, dipole +1.62 eV and work of separation 1.98 J/m², with a bare ionisation energy of 7.42 eV for Ca₃WO₆ and Al–O nearest across (its joined cell's furthest atom, of Hf, moved 0.39 Å; less sure, for charge in r²SCAN's own bands)"], "bonding": "shortest distance across 2.05 Å (Hf–O, the film's atom first); contacts within 1.17 times their covalent radii and 0.7 Å of both atoms' shortest: Hf–O 11.4 per nm² at 2.05–2.33 Å, Al–O 2.3 per nm² at 2.15 Å, Al–W 2.3 per nm² at 2.85 Å, Hf–Ca 2.3 per nm² at 3.58 Å", "structure": {"cell_A": [[5.518, 0.0, 0.0], [-0.049, 7.967, 0.0], [0.0, 0.0, 48.0]], "symbols": "O O Ca O Ca W O Ca O O O O Ca O Ca W O Ca O O O O Ca O Ca W O Ca O O O O Ca O Ca W O Ca O O O O Ca O Ca W O Ca O O O O Ca O Ca W O Ca O O O O Ca O Ca W O Ca O O Al Al Hf Hf Hf Hf Hf Hf Al Al N N Hf Hf Hf Hf Al Al Al Al Hf Hf Hf Hf Hf Hf Al Al N N Hf Hf Hf Hf Al Al", "substrate_atoms": 70, "positions_from_the_learned_potential_A": [[0.61, 3.94, 7.25], [1.23, 0.2, 7.33], [0.15, 5.95, 7.97], [3.31, 1.77, 7.78], [2.67, 3.96, 7.92], [2.68, 0.15, 8.43], [2.41, 6.21, 8.41], [-0.0, 2.08, 8.24], [4.42, 7.69, 8.96], [4.51, 4.57, 9.52], [1.94, 0.57, 10.01], [1.61, 3.69, 10.04], [2.81, 5.79, 10.76], [4.9, 2.21, 10.66], [5.45, 0.04, 11.05], [-0.0, 3.99, 11.01], [0.58, 5.82, 11.33], [2.71, 2.2, 11.48], [3.95, 4.34, 12.12], [3.63, 7.4, 12.36], [0.9, 3.42, 12.66], [1.19, 0.4, 12.95], [5.39, 6.02, 13.61], [3.39, 1.79, 13.65], [2.73, 3.98, 13.96], [2.76, 0.0, 13.96], [2.08, 6.17, 14.27], [0.08, 1.94, 14.31], [4.28, 7.56, 14.98], [4.57, 4.55, 15.26], [1.84, 0.57, 15.57], [1.55, 3.58, 15.85], [2.81, 5.93, 16.52], [4.87, 2.19, 16.56], [0.0, 0.0, 16.87], [-0.02, 3.98, 16.87], [0.6, 5.78, 17.18], [2.65, 2.04, 17.22], [3.92, 4.39, 17.88], [3.63, 7.4, 18.17], [0.9, 3.42, 18.47], [1.19, 0.4, 18.76], [5.39, 6.02, 19.43], [3.39, 1.79, 19.46], [2.73, 3.98, 19.77], [2.76, 0.0, 19.77], [2.08, 6.17, 20.08], [0.08, 1.94, 20.12], [4.28, 7.56, 20.79], [4.57, 4.55, 21.08], [1.86, 0.61, 21.38], [1.54, 3.59, 21.67], [2.84, 5.92, 22.29], [4.88, 2.2, 22.43], [0.06, 0.0, 22.61], [5.49, 3.99, 22.67], [0.63, 5.79, 22.92], [2.64, 2.14, 23.03], [3.94, 4.41, 23.79], [3.73, 7.32, 23.95], [0.93, 3.52, 24.32], [1.36, 0.53, 24.43], [5.41, 5.91, 25.05], [3.34, 1.88, 25.38], [2.64, 4.1, 25.8], [2.88, 0.05, 25.47], [1.92, 6.42, 25.95], [0.07, 1.82, 25.8], [4.65, 7.61, 26.29], [3.36, 5.27, 27.71], [2.99, 5.44, 40.75], [0.26, 0.5, 40.75], [4.4, 2.98, 40.22], [1.64, 2.96, 40.18], [0.23, 6.03, 39.36], [2.98, 7.88, 39.36], [3.0, 5.15, 37.83], [0.28, 0.79, 37.83], [3.04, 2.22, 37.84], [0.23, 3.72, 37.84], [4.37, 6.95, 37.81], [1.61, 6.95, 37.81], [2.99, 7.87, 36.22], [0.23, 6.04, 36.22], [4.39, 2.97, 35.49], [1.63, 2.97, 35.49], [0.27, 0.58, 35.0], [2.99, 5.37, 34.99], [3.02, 1.39, 33.62], [0.24, 4.56, 33.63], [4.37, 6.96, 33.14], [1.61, 6.95, 33.13], [0.27, 2.02, 32.42], [3.01, 3.9, 32.41], [3.01, 1.14, 30.83], [0.27, 4.77, 30.8], [2.97, 6.24, 30.75], [0.29, 7.65, 30.69], [4.38, 2.94, 30.88], [1.62, 2.97, 30.86], [3.04, 3.9, 29.29], [0.22, 2.07, 29.34], [4.41, 7.08, 28.25], [1.69, 6.7, 28.1], [0.08, 4.41, 27.97], [2.73, 1.4, 28.0]], "relaxed_positions_A": [[0.61, 3.94, 7.25], [1.23, 0.2, 7.33], [0.15, 5.95, 7.97], [3.31, 1.77, 7.78], [2.67, 3.96, 7.92], [2.68, 0.15, 8.43], [2.41, 6.21, 8.41], [-0.0, 2.08, 8.24], [4.42, 7.69, 8.96], [4.51, 4.57, 9.52], [1.94, 0.57, 10.01], [1.61, 3.69, 10.04], [2.81, 5.79, 10.76], [4.9, 2.21, 10.66], [5.45, 0.04, 11.05], [-0.0, 3.99, 11.01], [0.58, 5.82, 11.33], [2.71, 2.2, 11.48], [3.95, 4.34, 12.12], [3.63, 7.4, 12.36], [0.9, 3.42, 12.66], [1.19, 0.4, 12.95], [5.39, 6.02, 13.61], [3.39, 1.79, 13.65], [2.73, 3.98, 13.96], [2.76, 0.0, 13.96], [2.08, 6.17, 14.27], [0.08, 1.94, 14.31], [4.28, 7.56, 14.98], [4.57, 4.55, 15.26], [1.84, 0.57, 15.57], [1.55, 3.58, 15.85], [2.81, 5.93, 16.52], [4.87, 2.19, 16.56], [0.0, 0.0, 16.87], [-0.02, 3.98, 16.87], [0.6, 5.78, 17.18], [2.65, 2.04, 17.22], [3.92, 4.39, 17.88], [3.63, 7.4, 18.17], [0.9, 3.42, 18.47], [1.19, 0.4, 18.76], [5.39, 6.02, 19.43], [3.39, 1.79, 19.46], [2.73, 3.98, 19.77], [2.76, 0.0, 19.77], [2.08, 6.17, 20.08], [0.08, 1.94, 20.12], [4.28, 7.56, 20.79], [4.57, 4.55, 21.08], [1.85, 0.6, 21.36], [1.53, 3.55, 21.64], [2.85, 5.92, 22.31], [4.86, 2.19, 22.43], [0.05, 0.0, 22.63], [5.5, 3.98, 22.68], [0.64, 5.79, 22.89], [2.63, 2.1, 23.06], [3.96, 4.4, 23.79], [3.71, 7.37, 23.92], [0.96, 3.51, 24.29], [1.33, 0.51, 24.41], [5.43, 5.97, 25.04], [3.33, 1.88, 25.41], [2.67, 4.1, 25.81], [2.86, 0.05, 25.51], [1.95, 6.39, 25.97], [0.07, 1.83, 25.77], [4.64, 7.61, 26.29], [3.45, 5.2, 27.69], [3.01, 5.43, 40.76], [0.28, 0.5, 40.76], [4.42, 2.98, 40.23], [1.66, 2.96, 40.18], [0.26, 6.02, 39.36], [3.01, 7.87, 39.36], [3.02, 5.14, 37.83], [0.3, 0.78, 37.83], [3.06, 2.22, 37.84], [0.26, 3.71, 37.84], [4.39, 6.95, 37.81], [1.63, 6.95, 37.81], [3.01, 7.87, 36.23], [0.26, 6.04, 36.23], [4.42, 2.97, 35.49], [1.66, 2.97, 35.5], [0.3, 0.57, 35.0], [3.02, 5.36, 35.0], [3.05, 1.38, 33.63], [0.27, 4.55, 33.63], [4.39, 6.95, 33.14], [1.63, 6.95, 33.13], [0.29, 2.02, 32.42], [3.05, 3.89, 32.42], [3.06, 1.15, 30.82], [0.29, 4.76, 30.79], [2.97, 6.24, 30.77], [0.32, 7.64, 30.71], [4.41, 2.93, 30.86], [1.66, 2.98, 30.85], [3.07, 3.88, 29.32], [0.28, 2.08, 29.33], [4.41, 7.1, 28.26], [1.7, 6.66, 28.14], [-0.06, 4.43, 27.88], [2.67, 1.37, 28.02]], "largest_force_eV_per_A": 0.066}, "notes_on_the_results": {"warnings": ["The joined cell has rearranged, moving an atom of O in Ca₃WO₆ by 1.5 Å, and another search could end elsewhere.", "The crystals have begun to react or mix, and the values include that. These atoms have lost at least half of their shortest bonds to their own crystal, and are bonded to the other: 1 O of Ca₃WO₆ (from Ca to Hf)."]}, "run_times": ["structure search with the learned potential PET-MAD and D3 (106 atoms): 403 s on 16 vCPUs (AMD EPYC).", "r²SCAN+rVV10 potentials and edges of a bulk crystal in our DFT code (20 atoms): 10 s on 16 vCPUs (Intel Xeon).", "HSE06 band edges of a bulk crystal in our DFT code (20 atoms): 14 s on 60 vCPUs (Intel Xeon).", "r²SCAN+rVV10 relaxation of a slab in our DFT code, 5 runs (36 to 106 atoms): 63 to 221 s each on 16 vCPUs (AMD EPYC).", "r²SCAN+rVV10 single point of a slab in our DFT code, 5 runs (36 to 106 atoms): 51 to 515 s each on 16 vCPUs (AMD EPYC, Intel Xeon)."]}